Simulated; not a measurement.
{"property": "segregation of a dopant, solute or vacancy to a planar fault", "host": "ZnTe", "host_structure": "zinc-blende", "fault": "intrinsic stacking fault on (1 1 1)", "guest": "Sc on a site of Zn, at a charge of +1", "series": ["Guests on sites of Zn at the intrinsic stacking fault on (1 1 1) in zinc-blende ZnTe"], "definition": "A segregation energy is that of the cell with the guest at a site, less that with it at the reference, 13.7 Å from the fault's middle. A negative one means that the fault binds the guest. The cell has a uniform background of opposite charge, and no free carriers. The record is for this charge alone, which needn't be the stable one. The fault is polar: in r²SCAN an electron's potential energy steps by −0.018 eV across it, as the height rises towards the cation face. So a positive guest lies 0.018 eV higher anywhere above the fault, until free carriers screen the step. Its energies are shifted to count from the crystal on the other side, with the repeated cell's own field taken out. Every method takes r²SCAN's step, so they agree more than they otherwise would.", "method": "r²SCAN, with plane waves and PAW, in a fixed periodic cell of 192 sites, in which the faults lie 28 Å apart and the guest 15.0 Å from its images. The learned potential PET-MAD, which knows no charge, relaxed 20 starts, with the guest or its neighbours pushed off each site. r²SCAN relaxed every atom, from each ideal site, shaken and without symmetry. The plane waves faded out smoothly about a cutoff of 360 eV, with Gaussian smearing of 0.01 eV, and energies are taken to zero width. The k-mesh was 2×2×1, shifted off Γ. The DFT code's search for lower electronic states ran on each final structure, and included magnetic ones. HSE06 and PBEsol repeated the main sites as single points on r²SCAN's structures, at 300 and 300 eV. The structures were scaled by 0.992 for PBEsol, which brings the pure host to that functional's own volume. There is no spin–orbit coupling, and no vibration or temperature. Neighbours are listed out to 3.23 Å, or to 1.22 times the nearest one's distance if that is more.", "known_errors": "No segregation energy has been checked against a measurement. Wider or longer cells moved ten guests' energies by 0.003 eV (3%) on average, and at most by 0.019. A search with about three times the starts, and harder shakes, changed one of 32 cases drawn at random by over 0.01 eV: an interstitial H, by 0.08. None of those guests had a lone pair.", "segregation_energy_on_the_site_nearest_the_fault's_middle_eV": {"r2SCAN": -0.055, "HSE06": -0.048, "PBEsol": -0.059}, "agreement": "The methods agree on the sign. They span 0.011, or 20% of their mean size.", "sites": [{"height_ang": 0.45, "segregation_energy_eV": {"r2SCAN": -0.055, "HSE06": -0.048, "PBEsol": -0.059}, "r2SCAN": {"without_the_guest": {"stacking": "hexagonal", "neighbours_ang": "4 Te at 2.652", "bader_charge_e": 0.61}, "neighbours_ang": "3 Te at 2.786, 1 Te at 2.794", "move_off_the_site_ang": 0.05, "bader_charge_e": 1.68, "gap_on_a_mesh_that_misses_the_band_edges_eV": 1.63}}, {"height_ang": -3.1, "segregation_energy_eV": {"r2SCAN": -0.03, "HSE06": -0.024, "PBEsol": -0.033}, "r2SCAN": {"without_the_guest": {"stacking": "hexagonal", "neighbours_ang": "3 Te at 2.649, 1 Te at 2.656", "bader_charge_e": 0.61}, "neighbours_ang": "1 Te at 2.779, 3 Te at 2.785", "move_off_the_site_ang": 0.01, "bader_charge_e": 1.68, "gap_on_a_mesh_that_misses_the_band_edges_eV": 1.64}}, {"height_ang": 3.99, "segregation_energy_eV": {"r2SCAN": -0.022}, "r2SCAN": {"without_the_guest": {"stacking": "cubic", "neighbours_ang": "4 Te at 2.648", "bader_charge_e": 0.61}, "neighbours_ang": "3 Te at 2.784, 1 Te at 2.795", "move_off_the_site_ang": 0.06, "bader_charge_e": 1.68, "gap_on_a_mesh_that_misses_the_band_edges_eV": 1.58}}, {"height_ang": 11.05, "segregation_energy_eV": {"r2SCAN": 0.018}, "r2SCAN": {"without_the_guest": {"stacking": "cubic", "neighbours_ang": "4 Te at 2.648", "bader_charge_e": 0.61}, "neighbours_ang": "4 Te at 2.783", "move_off_the_site_ang": 0.01, "bader_charge_e": 1.68, "gap_on_a_mesh_that_misses_the_band_edges_eV": 1.56}}, {"height_ang": -13.7, "role": "the reference", "stands_at_eV": 0.0, "r2SCAN": {"without_the_guest": {"stacking": "cubic", "neighbours_ang": "4 Te at 2.648", "bader_charge_e": 0.61}, "neighbours_ang": "4 Te at 2.783", "move_off_the_site_ang": 0.01, "bader_charge_e": 1.68, "gap_on_a_mesh_that_misses_the_band_edges_eV": 1.56}}], "clean_fault_r2SCAN": {"energy_mJ_per_m2": 22.3, "expansion_along_the_normal_ang": 0.034, "volume_for_each_site_ang3": 28.61}, "perfect_crystal_r2SCAN": {"space_group": "F-43m (216)", "unstrained_cell_to_which_the_indices_refer": {"a_ang": 6.114, "b_ang": 6.114, "c_ang": 6.114, "alpha": 90.0, "beta": 90.0, "gamma": 90.0}, "bulk_modulus_at_fixed_shape_and_sites_GPa": 50, "unstrained_gap_eV": 1.8}, "structures_r2SCAN": {"about": "The atoms are those nearest the guest, in Å from it, with z along the fault's normal.", "cell_ang": [[12.97, -7.488, 0.0], [0.0, 14.977, 0.0], [0.0, 0.0, 28.275]], "at_a_height_of_0.45_ang": ["Sc 0.000 0.000 0.000", "Te -2.287 -1.320 -0.887", "Te 0.000 2.641 -0.887", "Te 2.287 -1.320 -0.887", "Te 0.001 0.000 2.794", "Te 0.000 0.000 -4.383", "Zn -2.187 -1.263 -3.582", "Zn 0.000 2.526 -3.582", "Zn 2.188 -1.263 -3.582", "Zn 2.226 3.801 0.079", "Zn 4.405 0.027 0.079", "Zn -2.178 -3.828 0.079", "Zn 2.179 -3.828 0.079", "Zn -4.404 0.027 0.079", "Zn -2.225 3.801 0.079", "Zn -2.216 -1.279 3.633", "Zn 0.001 2.559 3.633", "Zn 2.217 -1.279 3.633"], "at_the_reference": ["Sc 0.000 0.000 0.000", "Te -0.001 0.000 2.782", "Te 2.270 1.311 -0.935", "Te -0.001 -2.622 -0.935", "Te -2.271 1.310 -0.935", "Zn 2.174 3.823 0.020", "Zn 4.396 -0.028 0.020", "Zn 2.222 -3.794 0.020", "Zn -4.397 -0.028 0.020", "Zn -2.175 3.821 0.020", "Zn -2.224 -3.794 0.020", "Zn 2.224 -1.284 3.581", "Zn -2.226 -1.284 3.581", "Zn -0.001 2.569 3.581", "Zn 2.175 1.256 -3.626", "Zn 0.000 -2.512 -3.625", "Zn -2.177 1.256 -3.627"]}, "run_times": ["r²SCAN relaxation of the perfect crystal, in the DFT code (2 atoms): 9 s on 8 vCPUs (AMD EPYC).", "r²SCAN relaxation of a fault, with single points of it and of the perfect crystal, in the DFT code, 2 runs (16 to 28 atoms): 59 to 115 s each on 16 vCPUs (AMD EPYC).", "a search of a guest's sites and forms on the learned potential PET-MAD (192 atoms): 110 s on 16 vCPUs (AMD EPYC).", "r²SCAN runs of the wide cell without a guest, in the DFT code, 2 runs (192 atoms): 61 to 347 s each on 16 vCPUs (AMD EPYC 9755, Intel Xeon).", "r²SCAN relaxation and single point of a guest at one site, in the DFT code, 5 runs (192 atoms): 563 to 1,175 s each on 16 vCPUs (AMD EPYC, Intel Xeon).", "HSE06 single points on r²SCAN's structures, in the DFT code (192 atoms): 87 s on one H100.", "PBEsol search for the perfect crystal's volume, in the DFT code (2 atoms): 5 s on 8 vCPUs (AMD EPYC).", "PBEsol single points on r²SCAN's structures, in the DFT code, 3 runs (192 atoms): 299 to 330 s each on 16 vCPUs (AMD EPYC 9755, Intel Xeon)."]}